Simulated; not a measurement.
{"material": "R-3c Ga₂O₃(0001) on P-3m1 BaMg₂P₂(0001)", "family": "junctions of semiconductors and insulators", "design": {"substrate": "BaMg2P2", "film": "Ga2O3 R-3c", "fit": 1}, "method": "One abrupt interface between two stoichiometric slabs in vacuum, at 0 K, with the film strained to the substrate. Indices are on the axes of each space group's standard setting. Each crystal was relaxed beforehand in r²SCAN+rVV10 in VASP. The learned potential PET-MAD ranked its faces and endings, and with D3 chose the arrangement, and but for magnetic metals and some other magnets set the film's thinning and inner displacements and each slab's far face, which DFT holds as they are. r²SCAN+rVV10 in our DFT code (PAW, 480 eV, dipole correction) relaxed up to 6 Å on each side of the interface, and the same atoms of each slab alone, for up to three pairs of endings. The values are those of the pair with the highest work of separation less the cost of its two cuts, which is the potential's less what the bare slabs gain in DFT. Band edges are those of the unstrained bulk crystals in HSE06, plus any spin–orbit shift from r²SCAN in VASP, lined up by the atoms' potentials in each slab's middle, and followed to the interface along any field there.", "check_against_measurements": {"summary": "The valence offsets were compared with published measurements on 103 pairs, whatever face was measured, and the conduction offsets on 40, many of them derived from measured gaps. They were 0.91 and 0.93 eV off (root mean square). Half of the valence offsets were within 0.38 eV, but 19 missed by over 1 eV, and the worst by 3.9 eV. Sorted afterwards, those with a face that is said to be made neutral by a partly filled plane, or with a warning of a field, did no better than predicting no change, and those with a gap of over 6 eV were about 1.2 eV off. The work and the dipole are unchecked. About a fifth of the library was added after this comparison: most of its magnets, ordered alloys and semimetals, every crystal of over 24 atoms, and those with Pr, Nd or a noble gas.", "properties": {"valence offset": {"bar": "missed, with a mean error in a change of 0.92 eV, against a bar of 0.35 and 1.76 for predicting no change", "least_change_taken_as_resolved": "0.95 eV"}, "conduction offset": {"bar": "missed, with a mean error in a change of 0.70 eV, against a bar of 0.35 and 1.42 for predicting no change", "least_change_taken_as_resolved": "0.95 eV"}}}, "known_limit": "Our DFT code often warns that a k-mesh, which is shifted off Γ, lacks the crystal's symmetry. For 107 bulk crystals with that warning, the HSE06 gaps were within 0.1 eV of VASP's. Its effect on the slabs is untested.", "warnings": ["Nothing tests how far the two crystals would react in time, or whether this interface could be grown. Other faces, endings or oxygen contents can give very different values."], "caution": "Some of these results are doubtful; see the notes after them.", "substrate": {"formula": "BaMg2P2", "space_group": "P-3m1", "lattice_lengths_A": [4.35, 4.35, 7.578], "face": "(0001)", "cells_in_the_ending": 1, "outer_planes_before_relaxing": "Mg, P at 0.8 Å, Ba at 2.9 Å", "on_the_relaxed_bare_face": "each element's outermost atom lies at a depth of 0.0 Å for Mg, 0.6 Å for P and 2.7 Å for Ba", "hse06_gap_eV": 1.76, "r2scan_rvv10_gap_without_spin_orbit_coupling_eV": 1.44, "spin_orbit_coupling_included": true, "bare_ionisation_energy_eV": 4.39, "bare_electron_affinity_eV": 2.63}, "film": {"formula": "Ga2O3", "space_group": "R-3c", "lattice_lengths_A": [4.985, 4.985, 13.421], "face": "(0001)", "cells_in_the_ending": 1, "outer_planes_before_relaxing": "Ga, O₃ at 0.8 Å, Ga at 1.6 Å, Ga at 2.2 Å", "on_the_relaxed_bare_face": "each element's outermost atom lies at a depth of 0.0 Å for Ga and 0.1 Å for O", "note": "The lattice lengths are the unstrained crystal's, and the bare levels the strained film's.", "hse06_gap_eV": 4.63, "r2scan_rvv10_gap_without_spin_orbit_coupling_eV": 3.53, "spin_orbit_coupling_included": true, "bare_ionisation_energy_eV": 8.03, "bare_electron_affinity_eV": 3.39}, "fit": "3 cells of Ga₂O₃(0001) on 4 of BaMg₂P₂(0001), with [01-10] along [11-20], in 65.6 Å² and 180 atoms; the film is strained by +0.8% and +0.8% in the plane and −0.4% along its normal", "values": {"valence_offset_eV": -3.24, "conduction_offset_eV": -0.36, "work_of_separation_J_per_m2": 1.9, "shortest_distance_across_A": 1.99, "interface_dipole_eV": 0.4, "alignment": "staggered (type II), with the lower conduction edge in Ga₂O₃ and the higher valence edge in BaMg₂P₂"}, "standard_errors": {}, "definitions": {"valence_offset_eV": "The film's valence edge less the substrate's.", "conduction_offset_eV": "The film's conduction edge less the substrate's.", "work_of_separation_J_per_m2": "The energy to part the interface into two relaxed slabs, with the film still strained.", "shortest_distance_across_A": "The shortest distance between an atom of the substrate and one of the film.", "interface_dipole_eV": "How far joining raises the film's levels against the substrate's, from where a common vacuum level puts them."}, "search": ["the learned potential PET-MAD, with D3's dispersion, relaxed 32 placings, and has a work of separation of 1.92 J/m² for this one", "BaMg₂P₂ ends, before relaxing and in one cell of its face, in Mg, P at 0.8 Å, Ba at 2.9 Å", "Ga₂O₃ ends, before relaxing and in one cell of its face, in Ga, O₃ at 0.8 Å, Ga at 1.6 Å, Ga at 2.2 Å"], "other_endings": [], "bonding": "shortest distance across 1.99 Å (O–Mg, the film's atom first); contacts within 1.17 times their covalent radii and 0.7 Å of both atoms' shortest: O–Mg 9.2 per nm² at 1.99–2.19 Å, Ga–P 4.6 per nm² at 2.33 Å, Ga–Mg 1.5 per nm² at 2.84 Å", "structure": {"cell_A": [[8.7, 0.0, 0.0], [-4.35, 7.534, 0.0], [0.0, 0.0, 51.84]], "symbols": "Mg P Ba P Mg Mg P Ba P Mg Mg P Ba P Mg Mg P Ba P Mg Mg P Ba P Mg Mg P Ba P Mg Mg P Ba P Mg Mg P Ba P Mg Mg P Ba P Mg Mg P Ba P Mg Mg P Ba P Mg Mg P Ba P Mg Ga O O O Ga Ga O O O Ga Ga O O O Ga Ga O O O Ga Ga O O O Ga Ga O O O Ga Ga O O O Ga Ga O O O Ga Ga O O O Ga Ga O O O Ga Ga O O O Ga Ga O O O Ga Ga O O O Ga Ga O O O Ga Ga O O O Ga Ga O O O Ga Ga O O O Ga Ga O O O Ga Ga O O O Ga Ga O O O Ga Ga O O O Ga Ga O O O Ga Ga O O O Ga Ga O O O Ga", "substrate_atoms": 60, "positions_from_the_learned_potential_A": [[2.17, 1.26, 6.66], [-0.0, 2.51, 7.22], [0.0, 0.0, 9.4], [2.17, 1.26, 11.48], [-0.0, 2.51, 12.24], [2.17, 1.26, 14.1], [-0.0, 2.51, 14.86], [0.0, 0.0, 16.96], [2.17, 1.26, 19.06], [-0.0, 2.51, 19.82], [2.17, 1.26, 21.68], [-0.0, 2.51, 22.44], [4.26, 7.49, 24.54], [2.0, 1.08, 26.56], [0.01, 2.51, 27.52], [-0.01, 5.02, 6.66], [-2.18, 6.28, 7.22], [-2.17, 3.77, 9.4], [-0.0, 5.02, 11.48], [-2.17, 6.28, 12.24], [-0.0, 5.02, 14.1], [-2.17, 6.28, 14.86], [6.52, 3.77, 16.96], [-0.0, 5.02, 19.06], [-2.17, 6.28, 19.82], [-0.0, 5.02, 21.68], [-2.17, 6.28, 22.44], [-2.17, 3.86, 24.53], [0.25, 4.95, 26.57], [-1.91, 5.0, 27.91], [6.52, 1.26, 6.66], [4.35, 2.51, 7.22], [4.35, 0.0, 9.4], [6.52, 1.26, 11.48], [4.35, 2.51, 12.24], [6.52, 1.26, 14.1], [4.35, 2.51, 14.86], [4.35, 0.0, 16.96], [6.52, 1.26, 19.06], [4.35, 2.51, 19.82], [6.52, 1.26, 21.68], [4.35, 2.51, 22.44], [0.01, 7.53, 24.7], [6.48, 1.51, 26.57], [3.13, 2.92, 27.92], [4.34, 5.02, 6.66], [2.17, 6.28, 7.22], [2.18, 3.77, 9.4], [4.35, 5.02, 11.48], [2.17, 6.28, 12.24], [4.35, 5.02, 14.1], [2.17, 6.28, 14.86], [2.17, 3.77, 16.96], [4.35, 5.02, 19.06], [2.17, 6.28, 19.82], [4.35, 5.02, 21.68], [2.17, 6.28, 22.44], [2.26, 3.71, 24.54], [4.36, 5.02, 26.59], [3.14, 7.15, 27.93], [5.81, 2.5, 45.18], [4.31, 1.56, 45.06], [7.38, 1.67, 45.06], [1.4, 1.77, 45.06], [2.91, 2.5, 44.19], [0.01, 7.52, 43.83], [2.92, 0.95, 42.83], [4.25, 3.28, 42.84], [1.57, 3.27, 42.83], [5.81, 2.5, 41.98], [2.91, 2.5, 41.42], [5.81, 4.03, 40.6], [4.49, 1.74, 40.59], [7.13, 1.74, 40.59], [0.01, 7.53, 39.78], [5.81, 2.5, 39.18], [4.36, 3.49, 38.37], [5.68, 0.75, 38.37], [3.04, 0.75, 38.37], [2.91, 2.5, 37.55], [0.01, 7.53, 36.96], [2.91, 4.03, 36.14], [1.59, 1.74, 36.14], [4.23, 1.74, 36.14], [5.81, 2.5, 35.33], [2.91, 2.5, 34.73], [5.83, 0.99, 33.91], [-1.57, 3.27, 33.87], [4.5, 3.28, 33.88], [0.01, 7.52, 33.17], [5.83, 2.52, 32.5], [4.4, 1.52, 31.74], [7.4, 1.73, 31.63], [1.34, 1.76, 31.63], [2.98, 2.46, 30.87], [0.01, 7.53, 30.39], [3.03, 1.04, 29.55], [4.39, 3.25, 29.42], [1.47, 3.26, 29.21], [5.88, 2.27, 28.7], [-2.89, 7.53, 45.18], [4.31, 6.58, 45.06], [-1.32, 6.69, 45.06], [1.4, 6.79, 45.06], [2.91, 7.52, 44.19], [4.36, 5.01, 43.83], [2.92, 5.97, 42.83], [-0.1, 0.77, 42.84], [5.92, 0.76, 42.83], [-2.89, 7.52, 41.98], [2.91, 7.53, 41.42], [1.46, 1.52, 40.6], [4.49, 6.76, 40.59], [-1.57, 6.76, 40.59], [4.36, 5.01, 39.78], [-2.89, 7.53, 39.18], [0.01, 0.98, 38.37], [-3.02, 5.78, 38.37], [3.04, 5.78, 38.37], [2.91, 7.53, 37.55], [4.36, 5.01, 36.96], [7.26, 1.52, 36.14], [1.59, 6.76, 36.14], [4.23, 6.76, 36.14], [-2.89, 7.53, 35.33], [2.91, 7.53, 34.73], [-2.9, 6.0, 33.88], [2.77, 0.77, 33.91], [0.14, 0.75, 33.87], [4.36, 5.01, 33.09], [-2.91, 7.53, 32.5], [4.33, 6.56, 31.61], [-1.33, 6.79, 31.74], [1.32, 6.73, 31.75], [2.84, 7.49, 30.87], [4.36, 5.02, 30.22], [2.82, 5.88, 29.43], [-0.05, 0.87, 29.2], [5.94, 0.62, 29.55], [1.63, 0.17, 28.69], [1.46, 5.02, 45.18], [-0.04, 4.07, 45.06], [3.03, 4.18, 45.06], [5.75, 4.28, 45.06], [-1.44, 5.01, 44.19], [0.01, 2.5, 43.83], [-1.43, 3.46, 42.83], [-0.1, 5.79, 42.84], [-2.78, 5.78, 42.83], [1.46, 5.01, 41.98], [-1.44, 5.01, 41.42], [1.46, 6.54, 40.6], [0.14, 4.25, 40.59], [2.78, 4.25, 40.59], [0.01, 2.5, 39.78], [1.46, 5.01, 39.18], [0.01, 6.0, 38.37], [1.33, 3.26, 38.37], [-1.31, 3.26, 38.37], [-1.44, 5.01, 37.55], [0.01, 2.5, 36.96], [-1.44, 6.54, 36.14], [5.94, 4.25, 36.14], [-0.12, 4.25, 36.14], [1.46, 5.01, 35.33], [-1.44, 5.01, 34.73], [1.47, 3.48, 33.87], [2.79, 5.77, 33.88], [0.14, 5.76, 33.91], [0.01, 2.5, 33.12], [1.47, 4.98, 32.5], [-0.0, 4.02, 31.63], [3.04, 4.22, 31.61], [5.71, 4.27, 31.61], [-1.44, 5.09, 30.86], [0.01, 2.5, 30.33], [-1.37, 3.38, 29.21], [-0.22, 5.84, 29.56], [-2.82, 5.92, 29.42], [1.22, 5.07, 28.69]], "relaxed_positions_A": [[2.17, 1.26, 6.66], [-0.0, 2.51, 7.22], [0.0, 0.0, 9.4], [2.17, 1.26, 11.48], [0.0, 2.51, 12.24], [2.17, 1.26, 14.1], [0.0, 2.51, 14.86], [0.0, 0.0, 16.96], [2.17, 1.26, 19.06], [0.0, 2.51, 19.82], [2.17, 1.26, 21.68], [0.0, 2.51, 22.44], [4.28, 7.49, 24.5], [1.99, 1.09, 26.6], [0.0, 2.51, 27.51], [-0.01, 5.02, 6.66], [-2.18, 6.28, 7.22], [-2.17, 3.77, 9.4], [0.0, 5.02, 11.48], [-2.17, 6.28, 12.24], [0.0, 5.02, 14.1], [-2.17, 6.28, 14.86], [6.52, 3.77, 16.96], [0.0, 5.02, 19.06], [-2.17, 6.28, 19.82], [0.0, 5.02, 21.68], [-2.17, 6.28, 22.44], [-2.18, 3.85, 24.49], [0.25, 4.94, 26.61], [-1.96, 5.0, 27.89], [6.52, 1.26, 6.66], [4.35, 2.51, 7.22], [4.35, 0.0, 9.4], [6.52, 1.26, 11.48], [4.35, 2.51, 12.24], [6.52, 1.26, 14.1], [4.35, 2.51, 14.86], [4.35, 0.0, 16.96], [6.52, 1.26, 19.06], [4.35, 2.51, 19.82], [6.52, 1.26, 21.68], [4.35, 2.51, 22.44], [0.0, 7.53, 24.69], [6.47, 1.51, 26.61], [3.15, 2.96, 27.9], [4.34, 5.02, 6.66], [2.17, 6.28, 7.22], [2.18, 3.77, 9.4], [4.35, 5.02, 11.48], [2.17, 6.28, 12.24], [4.35, 5.02, 14.1], [2.17, 6.28, 14.86], [2.17, 3.77, 16.96], [4.35, 5.02, 19.06], [2.17, 6.28, 19.82], [4.35, 5.02, 21.68], [2.17, 6.28, 22.44], [2.25, 3.73, 24.5], [4.35, 5.02, 26.6], [3.17, 7.1, 27.9], [5.81, 2.51, 45.17], [4.31, 1.56, 45.05], [7.38, 1.67, 45.05], [1.4, 1.77, 45.05], [2.91, 2.5, 44.18], [0.01, 7.53, 43.82], [2.91, 0.95, 42.83], [4.25, 3.28, 42.83], [1.56, 3.28, 42.83], [5.81, 2.5, 41.98], [2.91, 2.5, 41.41], [5.81, 4.03, 40.59], [4.49, 1.74, 40.59], [7.13, 1.74, 40.59], [0.01, 7.53, 39.77], [5.81, 2.51, 39.18], [4.36, 3.49, 38.36], [5.68, 0.76, 38.36], [3.04, 0.76, 38.36], [2.91, 2.5, 37.55], [0.01, 7.53, 36.95], [2.91, 4.03, 36.14], [1.59, 1.74, 36.13], [4.23, 1.74, 36.13], [5.81, 2.51, 35.32], [2.91, 2.51, 34.72], [5.82, 0.99, 33.94], [-1.57, 3.27, 33.9], [4.49, 3.28, 33.91], [0.01, 7.53, 33.17], [5.82, 2.52, 32.49], [4.37, 1.53, 31.78], [7.4, 1.73, 31.67], [1.33, 1.76, 31.67], [2.96, 2.48, 30.84], [0.01, 7.53, 30.41], [3.01, 1.02, 29.6], [4.36, 3.25, 29.45], [1.48, 3.26, 29.28], [5.88, 2.27, 28.72], [-2.89, 7.53, 45.17], [4.31, 6.59, 45.05], [-1.32, 6.69, 45.05], [1.4, 6.79, 45.05], [2.91, 7.53, 44.18], [4.36, 5.02, 43.82], [2.91, 5.98, 42.83], [-0.1, 0.77, 42.83], [5.91, 0.76, 42.83], [-2.89, 7.53, 41.98], [2.91, 7.53, 41.41], [1.46, 1.52, 40.59], [4.49, 6.77, 40.59], [-1.57, 6.77, 40.59], [4.36, 5.02, 39.77], [-2.89, 7.53, 39.18], [0.01, 0.98, 38.36], [-3.02, 5.78, 38.36], [3.04, 5.78, 38.36], [2.91, 7.53, 37.55], [4.36, 5.02, 36.95], [7.26, 1.52, 36.14], [1.59, 6.77, 36.13], [4.23, 6.77, 36.13], [-2.89, 7.53, 35.32], [2.91, 7.53, 34.72], [-2.91, 6.0, 33.91], [2.77, 0.76, 33.94], [0.14, 0.75, 33.9], [4.36, 5.02, 33.09], [-2.91, 7.53, 32.49], [4.33, 6.56, 31.64], [-1.33, 6.77, 31.78], [1.33, 6.75, 31.78], [2.86, 7.49, 30.85], [4.36, 5.02, 30.22], [2.82, 5.9, 29.45], [-0.08, 0.85, 29.27], [5.92, 0.65, 29.6], [1.62, 0.18, 28.72], [1.46, 5.02, 45.17], [-0.04, 4.08, 45.05], [3.03, 4.18, 45.05], [5.75, 4.28, 45.05], [-1.44, 5.02, 44.18], [0.01, 2.5, 43.82], [-1.44, 3.47, 42.83], [-0.1, 5.8, 42.83], [-2.79, 5.79, 42.83], [1.46, 5.02, 41.98], [-1.44, 5.02, 41.41], [1.46, 6.54, 40.59], [0.14, 4.25, 40.59], [2.78, 4.26, 40.59], [0.01, 2.51, 39.77], [1.46, 5.02, 39.18], [0.01, 6.0, 38.36], [1.33, 3.27, 38.36], [-1.31, 3.27, 38.36], [-1.44, 5.02, 37.55], [0.01, 2.51, 36.95], [-1.44, 6.54, 36.14], [5.94, 4.25, 36.13], [-0.12, 4.26, 36.13], [1.46, 5.02, 35.32], [-1.44, 5.02, 34.72], [1.46, 3.49, 33.9], [2.79, 5.77, 33.91], [0.14, 5.76, 33.94], [0.01, 2.51, 33.12], [1.46, 4.99, 32.49], [-0.01, 4.03, 31.67], [3.04, 4.23, 31.64], [5.7, 4.27, 31.64], [-1.45, 5.07, 30.84], [0.01, 2.51, 30.35], [-1.39, 3.41, 29.28], [-0.2, 5.85, 29.6], [-2.81, 5.91, 29.45], [1.22, 5.07, 28.72]], "largest_force_eV_per_A": 0.027}, "notes_on_the_results": {"warnings": ["The joined cell has rearranged, moving an atom of Mg in BaMg₂P₂ by 1.4 Å, and another search could end elsewhere."]}, "run_times": ["structure search with the learned potential PET-MAD and D3 (180 atoms): 618 s on 16 vCPUs (AMD EPYC).", "r²SCAN+rVV10 potentials and edges of a bulk crystal in our DFT code, 2 runs (5 to 10 atoms): 4 to 5 s each on 16 vCPUs (AMD EPYC).", "HSE06 band edges of a bulk crystal in our DFT code, 2 runs (5 to 10 atoms): 7 to 8 s each on 16 vCPUs (AMD EPYC).", "r²SCAN+rVV10 relaxation of a slab in our DFT code, 3 runs (60 to 180 atoms): 53 to 538 s each on 16 vCPUs (AMD EPYC).", "r²SCAN+rVV10 single point of a slab in our DFT code, 3 runs (60 to 180 atoms): 42 to 406 s each on 16 vCPUs (AMD EPYC, Intel Xeon)."]}